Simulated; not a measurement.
{"property": "how strain changes a point defect's energies", "host": "diamond", "formula": "C", "defect": "Al on a site of C paired with Si on a site of C", "symbol": "Al_C–Si_C", "method": "Plane-wave PAW DFT, in a supercell of 256 sites with one k-point away from Γ, Gaussian smearing of 0.01 eV and no symmetry, at 0 K and without vibrations, dispersion or spin–orbit coupling. Each charge starts from its own lowest site, structure and spin, which a search of many sites, rebonded shapes and random moves had found in r²SCAN and HSE06, without strain and with an older build. Other low shapes or spins were tried again here, and any that came lower was taken. HSE06 relaxed the atoms to 0.005 eV/Å without strain, and to 0.01 at each strain of the series. DD-r²SCAN and r²SCAN each moved the atoms again, without strain. Each method has its own lattice and elastic constants, and its cutoff's middle is 390 eV in HSE06, 450 eV in DD-r²SCAN and 450 eV in r²SCAN. DD-r²SCAN is a dielectric-dependent global hybrid on r²SCAN, whose 17.3% of exact exchange is the inverse of r²SCAN's optical permittivity. G₀W₀ gives only the slope of the host's gap, on r²SCAN's orbitals and lattice and among 6×6×6 k-points. Each relaxed cell was searched for lower electronic states, with an open shell's net spin held. A strained one starts from the unstrained structure and magnetic order, so another form may come lower under strain. Dipoles come from the stress less the perfect supercell's, averaged over the defect's own symmetry. Charged formation energies have Kumagai and Oba's correction, with r²SCAN's static permittivity and its slope in the strain. Their dipoles take the band edge's own slope, in place of the program's estimated offset.", "known_error": "Against measurements, and as a share of their mean size, HSE06 missed the volumes of 12 dopants in Si, Ge, GaAs and diamond by 20% on average, the pressure shifts of 16 levels in Si, Ge, GaAs and InP by 19%, and the traceless dipoles of 6 defects in Si and diamond by 26%, with every clear sign right. Most of those levels' shifts are largely the band's own. No other host was checked, and so no oxide or nitride.", "definitions": "Strain and stress are positive in tension. The conventional cell's a lies along x and its b in the plane of x and y, and tensors are listed as xx, yy, zz, yz, xz and xy. The elastic dipole is minus the formation energy's slope in the strain, with the atoms' chemical potentials fixed. The relaxation volume is that energy's slope in the pressure, where 1 Å³ is 6.24 meV/GPa. It's the crystal's change of volume at a fixed number of sites. An atom's listed neighbours are only its nearest, and may leave out bonds that are over about a tenth longer. A charged defect's values depend on where its electrons go, and have the Fermi level tied to the valence band's top unless they name the conduction band. Where a strain splits either edge, dipoles and slopes take its mean, while the series takes the highest valence state and the lowest conduction one. Under biaxial strain the crystal is a film on the named plane with a free face, and under uniaxial stress a bar along the named direction with free sides, both by linear elasticity. Slopes are for the printed orientation under each equivalent plane or direction. The series takes at each sign the one that lowers the energy most, as if the defect could turn. Each charge is oriented and turned by itself, so the difference of two charges' printed slopes needn't be a level's.", "notes": ["At the charge 0: In the search this pair lay above its separated parts at every Fermi level, so it isn't bound, and would last only while they can't move.", "At the charge -1: In the search this pair lay above its separated parts at every Fermi level, so it isn't bound, and would last only while they can't move.", "By the search it can also take the charge -3, at which it wasn't strained."], "host_crystal": {"space_group": "Fd-3m", "a_b_c_Å": {"HSE06": [3.545, 3.545, 3.545], "DD-r²SCAN": [3.546, 3.546, 3.546], "r²SCAN": [3.56, 3.56, 3.56]}, "volume_per_atom_Å3": {"HSE06": 5.57, "DD-r²SCAN": 5.57, "r²SCAN": 5.64}, "bulk_modulus_GPa": {"HSE06": 471, "DD-r²SCAN": 471, "r²SCAN": 451}, "elastic_constants_in_HSE06_GPa": {"C11": 1138, "C12": 137, "C44": 609}, "band_gap_eV": {"HSE06": 5.33, "DD-r²SCAN": 5.62, "r²SCAN": 4.36}, "gap_under_pressure_meV_per_GPa": {"HSE06": 5.3, "DD-r²SCAN": 5.4, "r²SCAN": 5.1, "G₀W₀": 6.2}, "dipole_to_add_per_unit_charge_for_the_conduction_band_in_HSE06_eV": [2.5, 2.5, 2.5, 0.0, 0.0, 0.0]}, "states": [{"charge": 1, "net_spin_μB": 0, "structure_in_HSE06": {"point_group_within_0.04_Å": "3m", "in_words": "One Si has 3 C at 1.78 Å and 1 Al at 2.22 Å, and lies 0.32 Å from a site of C, which in the perfect crystal has 4 neighbours at a mean 1.53 Å. One Al lies between the sites, with 6 C at 1.77 to 1.88 Å and 1 Si at 2.22 Å. A site of C, which in the perfect crystal has 4 neighbours at a mean 1.53 Å, is empty, with 1 Si at 1.21 Å and 3 C at 1.73 Å from its middle.", "nearest_atoms_Å": ["Si -0.66 0.66 -0.66", "Al 0.62 -0.62 0.62", "C 0.97 -0.97 -1.08", "C -1.08 -0.97 0.97", "C 0.97 1.08 0.97", "C 0.17 1.78 -1.78", "C -1.78 -0.17 -1.78", "C -1.78 1.78 0.17", "C 1.87 -1.87 -0.02", "C -0.02 -1.87 1.87", "C 1.87 0.02 1.87"]}, "Bader_charges_and_volumes_in_HSE06": "Si +2.80 e and 3.8 Å³; Al +2.48 e and 2.6 Å³", "elastic_dipole_eV": {"HSE06": [44.3, 44.3, 44.3, 15.0, -15.0, 15.0], "DD-r²SCAN": [44.5, 44.5, 44.5, 15.1, -15.1, 15.1], "r²SCAN": [43.8, 43.8, 43.8, 14.5, -14.5, 14.5]}, "relaxation_volume_Å3": {"HSE06": 15.1, "DD-r²SCAN": 15.1, "r²SCAN": 15.6}, "relaxation_volume_with_the_Fermi_level_at_the_conduction_band_Å3": {"HSE06": 15.9, "DD-r²SCAN": 16.0, "r²SCAN": 16.4}, "slopes_of_the_formation_energy": {"meV_per_%_of_biaxial_strain": {"(0 0 1), (0 1 0), (1 0 0)": {"HSE06": -779, "DD-r²SCAN": -791, "r²SCAN": -782}}, "meV_per_%_of_strain_under_uniaxial_stress": {"[1 1 0], [1 0 -1], [0 1 1]": {"HSE06": -537, "DD-r²SCAN": -544, "r²SCAN": -532}, "[1 -1 0], [1 0 1], [0 1 -1]": {"HSE06": -234, "DD-r²SCAN": -239, "r²SCAN": -239}}}}, {"charge": 0, "net_spin_μB": 1, "structure_in_HSE06": {"point_group_within_0.04_Å": "3m", "in_words": "One Si has 3 C at 1.74 Å and 1 Al at 2.14 Å, and lies on a site of C, which in the perfect crystal has 4 neighbours at a mean 1.53 Å. One Al has 3 C at 1.74 Å, 3 C at 2.08 Å and 1 Si at 2.14 Å, and lies 0.67 Å from a site of C, which in the perfect crystal has 4 neighbours at a mean 1.53 Å. The largest moments, in μB, are 0.31 on Si and 0.14 on Al.", "nearest_atoms_Å": ["Si -0.62 0.62 -0.62", "Al 0.62 -0.62 0.62", "C 0.35 1.64 -1.64", "C -1.64 -0.35 -1.64", "C -1.64 1.64 0.35", "C 1.25 -1.25 -0.88", "C -0.88 -1.25 1.25", "C 1.25 0.88 1.25", "C 2.05 -2.05 0.18", "C 0.18 -2.05 2.05", "C 2.05 -0.18 2.05"]}, "Bader_charges_and_volumes_in_HSE06": "Si +2.09 e and 5.7 Å³; Al +2.41 e and 2.9 Å³", "elastic_dipole_eV": {"HSE06": [51.7, 51.7, 51.7, 10.8, -10.8, 10.8], "DD-r²SCAN": [51.9, 51.9, 51.9, 11.1, -11.1, 11.1], "r²SCAN": [50.7, 50.7, 50.7, 10.8, -10.8, 10.8]}, "relaxation_volume_Å3": {"HSE06": 17.6, "DD-r²SCAN": 17.6, "r²SCAN": 18.0}, "slopes_of_the_formation_energy": {"meV_per_%_of_biaxial_strain": {"(0 0 1), (0 1 0), (1 0 0)": {"HSE06": -909, "DD-r²SCAN": -923, "r²SCAN": -905}}, "meV_per_%_of_strain_under_uniaxial_stress": {"[1 1 0], [1 0 -1], [0 1 1]": {"HSE06": -560, "DD-r²SCAN": -569, "r²SCAN": -555}, "[1 -1 0], [1 0 1], [0 1 -1]": {"HSE06": -341, "DD-r²SCAN": -344, "r²SCAN": -337}}}}, {"charge": -1, "net_spin_μB": 0, "structure_in_HSE06": {"point_group_within_0.04_Å": "3m", "in_words": "One Si has 3 C at 1.72 Å and 1 Al at 2.01 Å, and lies on a site of C, which in the perfect crystal has 4 neighbours at a mean 1.53 Å. One Al has 3 C at 1.74 Å and 1 Si at 2.01 Å, and lies 0.39 Å from a site of C, which in the perfect crystal has 4 neighbours at a mean 1.53 Å.", "nearest_atoms_Å": ["Si -0.58 0.58 -0.58", "Al 0.58 -0.58 0.58", "C 0.47 1.54 -1.54", "C -1.54 -0.47 -1.54", "C -1.54 1.54 0.47", "C 1.42 -1.42 -0.70", "C -0.70 -1.42 1.42", "C 1.42 0.70 1.42"]}, "Bader_charges_and_volumes_in_HSE06": "Si +1.63 e and 6.7 Å³; Al +2.37 e and 3.0 Å³", "elastic_dipole_eV": {"HSE06": [56.6, 56.6, 56.6, 3.0, -3.0, 3.0], "DD-r²SCAN": [57.1, 57.1, 57.1, 3.1, -3.1, 3.1], "r²SCAN": [55.6, 55.6, 55.6, 3.1, -3.1, 3.1]}, "relaxation_volume_Å3": {"HSE06": 19.3, "DD-r²SCAN": 19.4, "r²SCAN": 19.7}, "relaxation_volume_with_the_Fermi_level_at_the_conduction_band_Å3": {"HSE06": 18.4, "DD-r²SCAN": 18.5, "r²SCAN": 18.9}, "slopes_of_the_formation_energy": {"meV_per_%_of_biaxial_strain": {"(0 0 1), (0 1 0), (1 0 0)": {"HSE06": -995, "DD-r²SCAN": -1015, "r²SCAN": -992}}, "meV_per_%_of_strain_under_uniaxial_stress": {"[1 1 0], [1 0 -1], [0 1 1]": {"HSE06": -523, "DD-r²SCAN": -533, "r²SCAN": -521}, "[1 -1 0], [1 0 1], [0 1 -1]": {"HSE06": -463, "DD-r²SCAN": -471, "r²SCAN": -458}}}}], "levels": [{"transition": "(+1/0)", "above_the_valence_band_eV": {"HSE06": 2.71, "DD-r²SCAN": 2.83, "r²SCAN": 2.18}, "growth_of_its_distance_from_the_valence_band_meV_per_GPa": {"HSE06": 16, "DD-r²SCAN": 16, "r²SCAN": 15}, "growth_of_its_distance_from_the_conduction_band_meV_per_GPa": {"HSE06": -10, "DD-r²SCAN": -10, "r²SCAN": -10}}, {"transition": "(0/-1)", "above_the_valence_band_eV": {"HSE06": 3.12, "DD-r²SCAN": 3.32, "r²SCAN": 2.66}, "growth_of_its_distance_from_the_valence_band_meV_per_GPa": {"HSE06": 10, "DD-r²SCAN": 11, "r²SCAN": 11}, "growth_of_its_distance_from_the_conduction_band_meV_per_GPa": {"HSE06": -5, "DD-r²SCAN": -6, "r²SCAN": -6}}], "agreement_of_the_methods": "Each of the defect's volumes and slopes has 3 methods. Of the 18 that aren't close to zero, they agree on every sign, and their range is a median 2% of the largest size. They agree on the order of the charges' volumes.", "series_in_HSE06": {"hydrostatic_pressure": {"volume_change_%": [-1.5, 0.0, 1.5], "pressure_GPa": [7.27, 0.0, -6.85], "band_gap_eV": [5.365, 5.327, 5.29], "charge_+1": {"change_in_formation_energy_meV": [669, 0, -658], "the_same_at_the_conduction_band_meV": [707, 0, -695], "mean_distance_from_Si_to_its_3_nearest_C_Å": [1.78, 1.785, 1.79], "mean_distance_from_Al_to_its_6_nearest_C_Å": [1.814, 1.824, 1.835]}, "charge_0": {"change_in_formation_energy_meV": [781, 0, -770], "mean_distance_from_Si_to_its_3_nearest_C_Å": [1.731, 1.736, 1.74], "mean_distance_from_Al_to_its_3_nearest_C_Å": [1.733, 1.74, 1.746]}, "charge_-1": {"change_in_formation_energy_meV": [858, 0, -842], "mean_distance_from_Si_to_its_3_nearest_C_Å": [1.713, 1.719, 1.726], "mean_distance_from_Al_to_its_3_nearest_C_Å": [1.736, 1.744, 1.751]}, "(+1/0)_above_the_valence_band_eV": [2.818, 2.706, 2.594], "(0/-1)_above_the_valence_band_eV": [3.194, 3.118, 3.045]}, "biaxial_strain_on_(0 0 1)_unless_another_is_named": {"strain_%": [-2.0, -1.0, 0.0, 1.0, 2.0], "stress_GPa": [-26.75, -12.89, 0.0, 11.97, 23.08], "volume_change_per_unit_strain": 1.76, "band_gap_eV": [5.068, 5.2, 5.327, 4.951, 4.59], "rise_of_the_valence_top_beyond_its_mean_slope_meV": [146, 69, 0, 130, 254], "what_spin–orbit_coupling_would_add_to_that_rise_meV": [0, 0, 0, -5, -5], "charge_+1": {"change_in_formation_energy_meV": [1699, 846, 0, -650, -1311], "the_same_at_the_conduction_band_meV": [1440, 719, 0, -1026, -2048], "mean_distance_from_Si_to_its_3_nearest_C_Å": [1.772, 1.779, 1.785, 1.791, 1.795], "mean_distance_from_Al_to_its_6_nearest_C_Å": [1.8, 1.812, 1.824, 1.837, 1.851]}, "charge_0": {"change_in_formation_energy_meV": [1809, 907, 0, -912, -1830], "mean_distance_from_Si_to_its_3_nearest_C_Å": [1.725, 1.73, 1.736, 1.741, 1.746], "mean_distance_from_Al_to_its_3_nearest_C_Å": [1.725, 1.732, 1.74, 1.747, 1.755]}, "charge_-1": {"change_in_formation_energy_meV": [1862, 931, 0, -1122, -2230], "mean_distance_from_Si_to_its_3_nearest_C_Å": [1.704, 1.711, 1.719, 1.727, 1.735], "mean_distance_from_Al_to_its_3_nearest_C_Å": [1.726, 1.735, 1.744, 1.753, 1.762]}, "(+1/0)_above_the_valence_band_eV": [2.816, 2.766, 2.706, 2.444, 2.187], "(0/-1)_above_the_valence_band_eV": [3.171, 3.142, 3.118, 2.908, 2.717]}, "uniaxial_stress_along_[1 1 0]_unless_another_is_named": {"strain_%": [-1.0, 0.0, 1.0], "stress_GPa": [-12.67, 0.0, 11.93], "volume_change_per_unit_strain": 0.87, "band_gap_eV": [5.246, 5.327, 5.129], "rise_of_the_valence_top_beyond_its_mean_slope_meV": [52, 0, 63], "what_spin–orbit_coupling_would_add_to_that_rise_meV": [-4, 0, -4], "charge_+1": {"direction": ["[1 -1 0]", null, "[1 1 0]"], "change_in_formation_energy_meV": [275, 0, -473], "the_same_at_the_conduction_band_meV": [194, 0, -671], "mean_distance_from_Si_to_its_3_nearest_C_Å": [1.782, 1.785, 1.789], "mean_distance_from_Al_to_its_6_nearest_C_Å": [1.819, 1.824, 1.831]}, "charge_0": {"direction": ["[1 -1 0]", null, "[1 1 0]"], "change_in_formation_energy_meV": [333, 0, -559], "mean_distance_from_Si_to_its_3_nearest_C_Å": [1.735, 1.736, 1.74], "mean_distance_from_Al_to_its_3_nearest_C_Å": [1.739, 1.74, 1.746]}, "charge_-1": {"direction": ["[1 -1 0]", null, "[1 1 0]"], "change_in_formation_energy_meV": [410, 0, -586], "mean_distance_from_Si_to_its_3_nearest_C_Å": [1.717, 1.719, 1.725], "mean_distance_from_Al_to_its_3_nearest_C_Å": [1.741, 1.744, 1.75]}, "(+1/0)_above_the_valence_band_eV": [2.764, 2.706, 2.619], "(0/-1)_above_the_valence_band_eV": [3.195, 3.118, 3.091]}}, "run_times": ["HSE06 relaxation and search for lower states of the perfect supercell, in the DFT code (256 atoms): 571 s on 8 vCPUs (AMD EPYC).", "HSE06 relaxation and search for lower states, in the DFT code, 3 runs (256 atoms): 23 to 34 s each on one H100.", "HSE06 relaxations and searches for lower states under strain of the perfect supercell, in the DFT code, 2 runs (256 atoms): 35 to 40 s each on one H200.", "HSE06 relaxations and searches for lower states under strain of the perfect supercell, in the DFT code, 2 runs (256 atoms): 37 to 60 s each on one H100.", "HSE06 relaxations and searches for lower states under strain, in the DFT code, 3 runs (256 atoms): 129 to 140 s each on one H100.", "r²SCAN relaxation and search for lower states of the perfect supercell, in the DFT code (256 atoms): 114 s on 8 vCPUs (AMD EPYC).", "r²SCAN relaxation, in the DFT code, 6 runs (256 atoms): 53 to 116 s each on 8 vCPUs (AMD EPYC).", "HSE06 relaxation, in the DFT code, 2 runs (256 atoms): 13 to 14 s each on one H100.", "DD-r²SCAN relaxation and search for lower states of the perfect supercell, in the DFT code (256 atoms): 37 s on one H200.", "DD-r²SCAN relaxation and search for lower states, in the DFT code, 3 runs (256 atoms): 30 to 31 s each on one H100.", "r²SCAN relaxation and search for lower states, in the DFT code, 3 runs (256 atoms): 159 to 358 s each on 8 vCPUs (Intel Xeon)."]}